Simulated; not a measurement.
{"formula": "Cs2LiScAt6", "space_group": "Fm-3m", "property": "relaxed structure and formation energy", "method": {"name": "r²SCAN+rVV10", "program": "our DFT code", "known_error": "On compounds with a large volume per atom in our tests, it missed measured formation enthalpies by 0.06 eV per atom and volumes by 1.7% on average."}, "notes": ["The values with spin–orbit coupling rest on a further run, with no atom moved. All the others leave it out. In our tests on six compounds, our DFT code and VASP differed by 0.01 eV per atom on average in the coupling's effect on the formation energy.", "The hull is built from a list of measured and predicted phases of these elements, in the same method. Most of those were relaxed by a learned potential and then loosely by DFT, which in a few left the potential's cell as it was.", "Our list of phases has no other structure of this formula, so none was compared.", "Nearly all the compounds of At from which the hull is built are copies of like elements' compounds, so a missing competing phase is likelier than usual.", "Spin–orbit coupling, left out unless a result names it, is strong in At. In our r²SCAN tests it raised four astatides' formation energies by 0.2 eV per At atom, lowered KAtF₄'s by as much, and narrowed the astatides' gaps by up to 0.9 eV.", "Astatine has no stable isotope, so this crystal is radioactive.", "The gap in r²SCAN+rVV10 is typically 20 to 30% too narrow, by our tests.", "With spin–orbit coupling a gap in r²SCAN+rVV10 is usually too narrow, so it needn't be nearer the real one than the gap without."], "structure": {"cell": {"a": 11.98}, "sites": [["Cs", "8c", 0.25, 0.25, 0.25], ["Li", "4a", 0, 0, 0], ["Sc", "4b", 0.5, 0.5, 0.5], ["At", "24e", 0.2523, 0, 0]], "relaxed_in": "r²SCAN+rVV10", "before_relaxation": {"source": "a guess, made by putting other elements into a known structure and scaling its cell", "space_group": "Fm-3m", "cell": {"a": 12.085}, "sites": [["Cs", "8c", 0.25, 0.25, 0.25], ["Li", "4a", 0, 0, 0], ["Sc", "4b", 0.5, 0.5, 0.5], ["At", "24e", 0.2653, 0, 0]]}}, "values": {"formation_energy_eV_per_atom": -1.34, "energy_above_hull_meV_per_atom": 19, "band_gap_eV": 2.06, "gap_is_direct": false, "least_direct_gap_eV": 2.07, "density_g_per_cm3": 6.09, "volume_Å3_per_atom": 42.98, "magnetic_order": "none", "formation_energy_with_spin_orbit_eV_per_atom": -1.219, "band_gap_with_spin_orbit_eV": 1.61, "least_direct_gap_with_spin_orbit_eV": 1.61, "dimensions_of_bonding": 3, "is_polar": false, "nearest_neighbours_Å": {"Sc–At": 2.97, "Li–At": 3.02, "Cs–At": 4.24}, "neighbours": {"Cs": "12 At at 4.24 Å [CsAt₁₂ cuboctahedron]", "Li": "6 At at 3.02 Å [LiAt₆ octahedron]", "Sc": "6 At at 2.97 Å [ScAt₆ octahedron]", "At": "1 Sc at 2.97 Å, 1 Li at 3.02 Å and 4 Cs at 4.24 Å"}, "lowest_mixture_of_other_formulas": [{"formula": "Cs3Sc2At9", "space_group": "P6_3/mmc", "share_of_atoms": 0.7, "formation_energy_eV_per_atom": -1.384, "structure_is_by_analogy": true}, {"formula": "Cs2Li3At5", "space_group": "C2/m", "share_of_atoms": 0.25, "formation_energy_eV_per_atom": -1.332, "structure_is_by_analogy": true}, {"formula": "LiAt", "space_group": "P6_3/mmc", "share_of_atoms": 0.05, "formation_energy_eV_per_atom": -1.147, "structure_is_by_analogy": true}], "energy_above_that_mixture_meV_per_atom": 19}, "notes_on_the_results": {"notes": ["DFT reaches this structure both by itself and after a learned potential has taken the relaxation's first steps. No distortion of lower symmetry was looked for, except any that an order of spins or orbitals brings, so the crystal may be unstable against one.", "The formation energy is relative to bcc Cs, bcc Li, hcp Sc (ferromagnetic in r²SCAN+rVV10, unlike the real metal; the moments lower that metal by about 40 meV per Sc atom) and solid At₂ (a calculated form, as the solid has never been made).", "No moments survive from a start with parallel spins.", "The band gap is indirect, from Γ to X. The least direct gap lies at Γ."]}, "run_times": {"relaxation_and_ground_state": ["The learned potential PET-MAD, first guess at the structure, which DFT may not use (10 atoms): 18 s on 4 vCPUs (AMD EPYC).", "Our DFT code, r²SCAN+rVV10 single point, 3 runs (10 atoms): from 19 s (16 k-points) to 56 s (3×3×3 k-mesh, spin-polarised) on 4 vCPUs (Intel Xeon), summing to 2.1 min.", "Our DFT code, r²SCAN+rVV10 relaxation, 2 runs (10 atoms): 83 s (16 k-points, 5 steps) and 4.5 min (3×3×3 k-mesh, 16 steps) on 4 vCPUs (Intel Xeon).", "Our DFT code, r²SCAN+rVV10 relaxation (10 atoms, 5×5×5 k-mesh, 2 steps): 21 s on 16 vCPUs (Intel Xeon).", "Our DFT code, r²SCAN+rVV10 single point with band energies, 2 runs (10 atoms, 3×3×3 k-mesh): 26 s (bands at 10 k-points) and 36 s (bands at 22 k-points) on 4 vCPUs (Intel Xeon).", "Our DFT code, r²SCAN+rVV10+SOC single point with band energies, 2 runs (10 atoms, 16 k-points): 80 s (bands at 8 k-points) and 4.0 min (with a search for the band edges over many further k-points) on 16 vCPUs (Intel Xeon).", "Together these used 2.1 vCPU-hours."]}}